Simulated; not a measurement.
{"material": "P4/mbm YB₄(001) on Fd-3m Y₂Ti₂O₇(100)", "family": "metals on semiconductors and insulators", "design": {"substrate": "Y2Ti2O7", "film": "YB4", "fit": 1}, "method": "One abrupt interface between two stoichiometric slabs in vacuum, at 0 K, with the film strained to the substrate. Indices are on the axes of each space group's standard setting. Each crystal was relaxed beforehand in r²SCAN+rVV10 in VASP. The learned potential PET-MAD ranked its faces and endings, and with D3 chose the arrangement, and but for magnetic metals and some other magnets set the film's thinning and inner displacements and each slab's far face, which DFT holds as they are. r²SCAN+rVV10 in our DFT code (PAW, 480 eV, dipole correction) relaxed up to 6 Å on each side of the interface, and the same atoms of each slab alone, for up to three pairs of endings. The values are those of the pair with the highest work of separation less the cost of its two cuts, which is the potential's less what the bare slabs gain in DFT. Band edges are those of the unstrained bulk crystals in HSE06, plus any spin–orbit shift from r²SCAN in VASP, lined up by the atoms' potentials in each slab's middle, and followed to the interface along any field there.", "check_against_measurements": {"summary": "The barriers were compared with published measurements on 249 pairs, whatever face was measured and with a pair's two barriers related by its measured gap, and were 0.45 eV off for electrons and 0.53 for holes (root mean square), with the largest misses on wide gaps. Their differences between two substrates under one metal beat predicting none, though for electrons only narrowly without the gaps of over 5 eV, but those between two metals on one substrate didn't: they were 0.44 eV off against 0.38, though 70% of those measured at 0.2 eV or more had the right sign. The works were compared with those of 62 pairs, mostly from liquid drops on ceramics or glass and then raised by 28% (the median by which the solid metals' calculated surface energies exceed their liquids' measured surface tensions), and were 0.76 J/m² too high on average, most of all on nitrides, SiC and diamond, and their differences were worse than predicting none (1.04 against 0.54 J/m²). The dipole is unchecked. Where two metals' barriers were calculated to differ by 0.65 eV or more, the measured difference was typically a third of that, so a ranking of metals is the calculation's, and may not hold in real contacts. The 25 electron barriers that were calculated at 0.6 eV or less, with 1.5 eV or more for holes, were 0.5 eV too low on average. About a fifth of the library was added after this comparison: most of its magnets, ordered alloys and semimetals, every crystal of over 24 atoms, and those with Pr, Nd or a noble gas. Eleven electron barriers with those metals, seven of them Cr's, were then 0.77 eV off, or 0.43 without Cr on BN, which was 2.2 eV too low. Three more were stopped unfinished.", "properties": {"electron barrier": {"bar": "missed, with an error in a change of substrate of 0.63 eV, against a bar of 0.40 and 1.31 for predicting no change", "least_change_taken_as_resolved": "0.65 eV"}, "hole barrier": {"bar": "missed, with an error in a change of substrate of 0.80 eV, against a bar of 0.40 and 1.71 for predicting no change", "least_change_taken_as_resolved": "0.8 eV"}}, "failed": {"a barrier's change between two metals on one substrate": "an error of 0.44 eV, against a bar of 0.40 and 0.38 for predicting no change", "work of separation": "an error in a change of 1.04 J/m², against a bar of 0.45 and 0.54 for predicting no change"}}, "known_limit": "Against measurements of liquid metals on crystals with a gap, this method's works of separation did worse than predicting no change. They are those of ideal, clean faces, and can be many times the measured ones, above all on diamond, SiC and nitrides. Our DFT code often warns that a k-mesh, which is shifted off Γ, lacks the crystal's symmetry. For 107 bulk crystals with that warning, the HSE06 gaps were within 0.1 eV of VASP's. Its effect on the slabs is untested.", "warnings": ["Nothing tests how far the two crystals would react in time, or whether this interface could be grown. Other faces, endings or oxygen contents can give very different values."], "caution": "Some of these results are doubtful; see the notes after them.", "substrate": {"formula": "Y2Ti2O7", "space_group": "Fd-3m", "lattice_lengths_A": [10.079, 10.079, 10.079], "face": "(100)", "cells_in_the_ending": 1, "outer_planes_before_relaxing": "O, YTi at 1.3 Å, O at 2.1 Å, O₄ at 2.5 Å (the cut goes through a plane of O₅, and leaves it partly filled, with O)", "on_the_relaxed_bare_face": "each element's outermost atom lies at a depth of 0.0 Å for O, 1.2 Å for Y and 1.2 Å for Ti", "hse06_gap_eV": 4.5, "r2scan_rvv10_gap_without_spin_orbit_coupling_eV": 3.29, "spin_orbit_coupling_included": true, "bare_ionisation_energy_eV": 7.15, "bare_electron_affinity_eV": 2.65}, "film": {"formula": "YB4", "space_group": "P4/mbm", "lattice_lengths_A": [7.096, 7.096, 4.013], "face": "(001)", "cells_in_the_ending": 1, "outer_planes_before_relaxing": "B₂, B₁₂ at 1.2 Å, B₂ at 2.4 Å", "on_the_relaxed_bare_face": "each element's outermost atom lies at a depth of 0.0 Å for B and 2.9 Å for Y", "note": "The lattice lengths are the unstrained crystal's, and the bare levels the strained film's.", "bare_work_function_eV": 4.7}, "fit": "1 cell of YB₄(001) on 1 of Y₂Ti₂O₇(100), with [010] along [011], in 50.8 Å² and 148 atoms; the film is strained by +0.4% and +0.4% in the plane and +0.1% along its normal", "values": {"electron_barrier_eV": 0.59, "hole_barrier_eV": 3.92, "work_of_separation_J_per_m2": 2.4, "shortest_distance_across_A": 1.39, "interface_dipole_eV": 1.47}, "standard_errors": {"electron_barrier_eV": 0.2, "hole_barrier_eV": 0.2, "interface_dipole_eV": 0.2}, "definitions": {"electron_barrier_eV": "The substrate's conduction edge less the Fermi level.", "hole_barrier_eV": "The Fermi level less the substrate's valence edge.", "work_of_separation_J_per_m2": "The energy to part the interface into two relaxed slabs, with the film still strained.", "shortest_distance_across_A": "The shortest distance between an atom of the substrate and one of the film.", "interface_dipole_eV": "How far joining raises the film's levels against the substrate's, from where a common vacuum level puts them.", "standard_errors": "Rough allowances for tied endings, a field in a slab, charge in r²SCAN's bands or a semimetal's gap on the k-mesh. They aren't statistical, and leave out the method's own error."}, "search": ["the learned potential PET-MAD, with D3's dispersion, relaxed 96 placings of 6 pairs of endings, and has a work of separation of 2.76 J/m² for this one", "Y₂Ti₂O₇ ends, before relaxing and in one cell of its face, in O, YTi at 1.3 Å, O at 2.1 Å, O₄ at 2.5 Å (the cut goes through a plane of O₅, and leaves it partly filled, with O)", "YB₄ ends, before relaxing and in one cell of its face, in B₂, B₁₂ at 1.2 Å, B₂ at 2.4 Å"], "other_endings": ["in the same DFT with Y₂Ti₂O₇ ending in O₂, YTi at 1.3 Å, O at 2.1 Å, O₃ at 2.5 Å (the cut goes through a plane of O₅, and leaves it partly filled, with O₂) and YB₄ ending in Y₄, B₂ at 0.8 Å, B₁₂ at 2.0 Å, which ranks 0.59 J/m² behind: electron barrier 1.00 eV, hole barrier 3.50 eV, dipole −2.22 eV and work of separation 1.96 J/m², with a bare ionisation energy of 8.94 eV for Y₂Ti₂O₇, a bare work function of 3.21 eV for YB₄ and Y–O nearest across (its joined cell's furthest atom, of O, moved 0.88 Å)", "in the same DFT with YB₄ ending in Y₂, B₂ at 0.8 Å, B₁₂ at 2.0 Å (the cut goes through a plane of Y₄, and leaves it partly filled, with Y₂), which ranks 0.72 J/m² behind: electron barrier 0.73 eV, hole barrier 3.78 eV, dipole −0.26 eV and work of separation 1.62 J/m², with a bare work function of 3.12 eV for YB₄ and Y–O nearest across (its joined cell's furthest atom, of O, moved 1.50 Å; less sure, for a rearranged joined cell)"], "bonding": "shortest distance across 1.39 Å (B–O, the film's atom first); contacts within 1.17 times their covalent radii and 0.7 Å of both atoms' shortest: B–O 7.9 per nm² at 1.39–1.50 Å, B–Ti 7.9 per nm² at 2.40–2.62 Å, B–Y 11.8 per nm² at 2.56–2.77 Å", "structure": {"cell_A": [[7.127, 0.0, 0.0], [0.0, 7.127, 0.0], [0.0, 0.0, 46.08]], "symbols": "O Y Ti O O O O O O Y Y Ti Ti O O O O O O O Y Y Ti Ti O O O O O O O Y Y Ti Ti O O O O O O O Y Y Ti Ti O O O O O O O Y Y Ti Ti O O O O O O O Y Y Ti Ti O O O O O O O Y Y Ti Ti O O O O O O Y Ti O Y Y Y Y B B B B B B B B B B B B B B B B Y Y Y Y B B B B B B B B B B B B B B B B Y Y Y Y B B B B B B B B B B B B B B B B", "substrate_atoms": 88, "positions_from_the_learned_potential_A": [[1.93, 5.84, 6.76], [2.17, 3.99, 8.01], [1.79, 7.1, 8.01], [0.15, 0.42, 8.62], [0.3, 3.69, 8.92], [2.77, 1.56, 8.5], [4.84, 6.04, 9.06], [2.01, 5.83, 9.29], [3.58, 3.69, 9.65], [6.82, 5.61, 9.9], [7.1, 2.03, 10.29], [3.46, 1.92, 10.28], [3.73, 5.54, 10.33], [3.56, 0.15, 11.2], [7.11, 0.08, 11.45], [5.07, 2.2, 11.27], [2.23, 5.06, 11.67], [5.13, 5.12, 11.52], [2.0, 2.16, 11.32], [7.12, 3.55, 12.08], [5.39, 0.02, 12.79], [1.77, 7.1, 12.73], [1.79, 3.69, 12.77], [5.38, 3.6, 12.79], [3.56, 3.56, 13.57], [3.56, -0.0, 14.03], [5.67, 5.02, 14.03], [1.46, 2.1, 14.03], [5.67, 2.1, 14.03], [1.46, 5.02, 14.03], [7.13, -0.0, 14.48], [3.56, 1.78, 15.29], [3.56, 5.35, 15.29], [-0.0, 5.35, 15.29], [-0.0, 1.78, 15.29], [-0.0, 3.56, 16.09], [3.56, 3.56, 16.55], [1.46, 5.67, 16.55], [5.67, 1.46, 16.55], [1.46, 1.46, 16.55], [5.67, 5.67, 16.55], [3.56, -0.0, 17.0], [1.78, 3.56, 17.81], [5.35, 3.56, 17.81], [5.35, -0.0, 17.81], [1.78, -0.0, 17.81], [0.0, 0.0, 18.61], [7.13, 3.56, 19.07], [2.1, 1.46, 19.07], [5.02, 5.67, 19.07], [2.1, 5.67, 19.07], [5.02, 1.46, 19.07], [3.56, 3.56, 19.52], [0.0, 5.35, 20.33], [0.0, 1.78, 20.33], [3.56, 1.78, 20.33], [3.56, 5.35, 20.33], [3.56, -0.0, 21.13], [0.0, 0.0, 21.59], [5.02, 2.1, 21.59], [2.1, 5.02, 21.59], [5.02, 5.02, 21.59], [2.1, 2.1, 21.59], [-0.0, 3.56, 22.04], [5.3, 0.1, 22.83], [1.82, 0.06, 22.85], [1.83, 3.54, 22.8], [5.34, 3.53, 22.73], [3.57, 3.55, 23.52], [3.57, 0.07, 24.17], [5.58, 5.05, 24.11], [1.56, 2.04, 24.24], [5.75, 2.12, 24.02], [1.57, 5.08, 24.22], [0.0, 7.1, 24.41], [3.31, 1.52, 25.94], [3.59, 5.17, 25.14], [7.04, 5.31, 25.15], [7.07, 1.7, 25.23], [0.1, 3.55, 25.81], [3.88, 3.89, 26.97], [5.58, 1.43, 26.58], [1.1, 1.22, 26.9], [6.3, 5.76, 26.78], [3.72, 6.65, 26.71], [6.17, 3.45, 27.68], [5.2, 6.95, 27.8], [3.8, 1.28, 28.37], [2.58, 2.47, 39.32], [5.21, 6.97, 39.32], [6.14, 3.4, 39.32], [1.64, 6.03, 39.32], [0.33, 1.15, 38.86], [3.89, 4.71, 38.86], [0.96, 4.08, 37.53], [6.82, 5.35, 37.53], [4.53, 1.79, 37.53], [3.26, 0.51, 37.53], [6.22, 1.43, 37.54], [1.57, 0.87, 37.54], [0.05, 7.04, 37.54], [0.61, 2.39, 37.54], [5.13, 4.99, 37.54], [2.65, 4.44, 37.54], [4.17, 3.48, 37.54], [3.62, 5.95, 37.54], [0.33, 1.15, 36.33], [3.89, 4.72, 36.34], [2.59, 2.45, 35.53], [5.2, 6.97, 35.53], [6.15, 3.41, 35.54], [1.63, 6.01, 35.54], [0.33, 1.15, 34.73], [3.89, 4.72, 34.73], [0.96, 4.08, 33.55], [6.83, 5.33, 33.56], [4.52, 1.78, 33.53], [3.27, 0.53, 33.54], [6.21, 1.41, 33.53], [1.57, 0.87, 33.53], [0.06, 7.02, 33.54], [0.6, 2.39, 33.53], [5.14, 4.99, 33.54], [2.65, 4.45, 33.54], [4.17, 3.47, 33.53], [3.63, 5.97, 33.54], [0.31, 1.13, 32.33], [3.9, 4.75, 32.35], [2.58, 2.46, 31.55], [5.23, 6.95, 31.47], [6.18, 3.42, 31.58], [1.61, 5.98, 31.53], [0.32, 1.11, 30.71], [3.9, 4.75, 30.72], [0.96, 4.06, 29.68], [6.87, 5.29, 29.68], [4.6, 1.8, 29.53], [3.26, 0.47, 29.51], [6.29, 1.35, 29.45], [1.6, 0.83, 29.64], [0.13, 6.98, 29.47], [0.66, 2.36, 29.53], [5.16, 4.96, 29.54], [2.65, 4.41, 29.54], [4.19, 3.46, 29.68], [3.66, 5.89, 29.44], [0.72, 1.11, 28.24], [3.79, 4.39, 28.29]], "relaxed_positions_A": [[1.93, 5.84, 6.76], [2.17, 3.99, 8.01], [1.79, 7.1, 8.01], [0.15, 0.42, 8.62], [0.3, 3.69, 8.92], [2.77, 1.56, 8.5], [4.84, 6.04, 9.06], [2.01, 5.83, 9.29], [3.58, 3.69, 9.65], [6.82, 5.61, 9.9], [7.1, 2.03, 10.29], [3.46, 1.92, 10.28], [3.73, 5.54, 10.33], [3.56, 0.15, 11.2], [7.11, 0.08, 11.45], [5.07, 2.2, 11.27], [2.23, 5.06, 11.67], [5.13, 5.12, 11.52], [2.0, 2.16, 11.32], [7.12, 3.55, 12.08], [5.39, 0.02, 12.79], [1.77, 7.1, 12.73], [1.79, 3.69, 12.77], [5.38, 3.6, 12.79], [3.56, 3.56, 13.57], [3.56, 0.0, 14.03], [5.67, 5.02, 14.03], [1.46, 2.1, 14.03], [5.67, 2.1, 14.03], [1.46, 5.02, 14.03], [7.13, 0.0, 14.48], [3.56, 1.78, 15.29], [3.56, 5.35, 15.29], [0.0, 5.35, 15.29], [0.0, 1.78, 15.29], [0.0, 3.56, 16.09], [3.56, 3.56, 16.55], [1.46, 5.67, 16.55], [5.67, 1.46, 16.55], [1.46, 1.46, 16.55], [5.67, 5.67, 16.55], [3.56, 0.0, 17.0], [1.78, 3.56, 17.81], [5.35, 3.56, 17.81], [5.35, 0.0, 17.81], [1.78, 0.0, 17.81], [0.0, 0.0, 18.61], [7.13, 3.56, 19.07], [2.1, 1.46, 19.07], [5.02, 5.67, 19.07], [2.1, 5.67, 19.07], [5.02, 1.46, 19.07], [3.56, 3.56, 19.52], [0.0, 5.35, 20.33], [0.0, 1.78, 20.33], [3.56, 1.78, 20.33], [3.56, 5.35, 20.33], [3.56, 0.0, 21.13], [0.0, 0.0, 21.59], [5.02, 2.1, 21.59], [2.1, 5.02, 21.59], [5.02, 5.02, 21.59], [2.1, 2.1, 21.59], [0.0, 3.56, 22.04], [5.31, 0.11, 22.86], [1.82, 0.06, 22.87], [1.82, 3.51, 22.88], [5.35, 3.53, 22.76], [3.57, 3.57, 23.5], [3.57, 0.08, 24.17], [5.6, 5.06, 24.1], [1.55, 2.07, 24.22], [5.74, 2.13, 24.02], [1.58, 5.08, 24.22], [0.0, 7.11, 24.41], [3.31, 1.51, 26.0], [3.61, 5.19, 25.16], [7.04, 5.32, 25.19], [7.04, 1.69, 25.29], [0.08, 3.55, 25.81], [3.86, 3.85, 26.95], [5.59, 1.44, 26.58], [1.09, 1.21, 26.88], [6.23, 5.75, 26.77], [3.68, 6.64, 26.72], [6.17, 3.49, 27.72], [5.15, 6.93, 27.88], [3.8, 1.27, 28.37], [2.56, 2.47, 39.32], [5.19, 6.96, 39.31], [6.12, 3.39, 39.31], [1.63, 6.03, 39.32], [0.31, 1.14, 38.85], [3.88, 4.71, 38.86], [0.95, 4.07, 37.53], [6.81, 5.34, 37.53], [4.51, 1.78, 37.53], [3.24, 0.51, 37.53], [6.2, 1.42, 37.53], [1.55, 0.87, 37.53], [0.04, 7.03, 37.53], [0.59, 2.38, 37.54], [5.12, 4.99, 37.54], [2.64, 4.43, 37.54], [4.15, 3.47, 37.53], [3.6, 5.95, 37.54], [0.32, 1.14, 36.33], [3.88, 4.71, 36.33], [2.58, 2.45, 35.53], [5.18, 6.97, 35.53], [6.14, 3.4, 35.53], [1.62, 6.01, 35.53], [0.32, 1.15, 34.72], [3.88, 4.71, 34.72], [0.94, 4.08, 33.52], [6.82, 5.33, 33.52], [4.5, 1.77, 33.51], [3.26, 0.53, 33.51], [6.19, 1.42, 33.52], [1.56, 0.86, 33.52], [0.04, 7.02, 33.52], [0.59, 2.39, 33.52], [5.13, 4.99, 33.53], [2.63, 4.44, 33.53], [4.16, 3.47, 33.52], [3.6, 5.97, 33.53], [0.29, 1.13, 32.32], [3.88, 4.74, 32.33], [2.57, 2.45, 31.58], [5.2, 6.96, 31.56], [6.17, 3.43, 31.59], [1.59, 5.97, 31.56], [0.32, 1.1, 30.67], [3.87, 4.73, 30.69], [0.93, 4.05, 29.67], [6.84, 5.3, 29.67], [4.59, 1.8, 29.54], [3.27, 0.47, 29.52], [6.3, 1.33, 29.42], [1.61, 0.8, 29.61], [0.12, 6.97, 29.45], [0.66, 2.35, 29.51], [5.12, 4.97, 29.52], [2.6, 4.4, 29.5], [4.19, 3.45, 29.65], [3.63, 5.88, 29.42], [0.71, 1.12, 28.22], [3.74, 4.36, 28.26]], "largest_force_eV_per_A": 0.025}, "notes_on_the_results": {"warnings": ["Y₂Ti₂O₇'s bare levels, and so the dipole, are those of its partly filled plane, and may be far from a real surface's. So may the line-up, where the crystals hardly bond.", "The Fermi level has reached r²SCAN's own conduction band, whose carriers hold it back, so the barriers are less sure. The edges are read just behind the relaxed atoms.", "The joined cell has rearranged, moving an atom of O in Y₂Ti₂O₇ by 1.5 Å, and another search could end elsewhere."]}, "run_times": ["structure search with the learned potential PET-MAD and D3 (148 atoms): 633 s on 16 vCPUs (Intel Xeon).", "r²SCAN+rVV10 potentials and edges of a bulk crystal in our DFT code (22 atoms): 8 s on 16 vCPUs (AMD EPYC).", "HSE06 band edges of a bulk crystal in our DFT code (22 atoms): 8 s on 60 vCPUs (AMD EPYC).", "r²SCAN+rVV10 relaxation of a slab in our DFT code (148 atoms): 1,922 s on 16 vCPUs (AMD EPYC).", "r²SCAN+rVV10 single point of a slab in our DFT code, 8 runs (60 to 148 atoms): 33 to 402 s each on 16 vCPUs (AMD EPYC, Intel Xeon).", "r²SCAN+rVV10 relaxation of a slab in our DFT code, 7 runs (60 to 148 atoms): 42 to 367 s each on 16 vCPUs (AMD EPYC, Intel Xeon)."]}